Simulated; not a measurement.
{"material": "P4/nmm SrHBr(001) on F-43m AlP(110)", "family": "junctions of semiconductors and insulators", "design": {"substrate": "AlP", "film": "SrHBr", "fit": 1}, "method": "One abrupt interface between two stoichiometric slabs in vacuum, at 0 K, with the film strained to the substrate. Indices are on the axes of each space group's standard setting. Each crystal was relaxed beforehand in r²SCAN+rVV10 in VASP. The learned potential PET-MAD ranked its faces and endings, and with D3 chose the arrangement, and but for magnetic metals and some other magnets set the film's thinning and inner displacements and each slab's far face, which DFT holds as they are. r²SCAN+rVV10 in our DFT code (PAW, 480 eV, dipole correction) relaxed up to 6 Å on each side of the interface, and the same atoms of each slab alone, for up to three pairs of endings. The values are those of the pair with the highest work of separation less the cost of its two cuts, which is the potential's less what the bare slabs gain in DFT. Band edges are those of the unstrained bulk crystals in HSE06, plus any spin–orbit shift from r²SCAN in VASP, lined up by the atoms' potentials in each slab's middle, and followed to the interface along any field there.", "check_against_measurements": {"summary": "The valence offsets were compared with published measurements on 103 pairs, whatever face was measured, and the conduction offsets on 40, many of them derived from measured gaps. They were 0.91 and 0.93 eV off (root mean square). Half of the valence offsets were within 0.38 eV, but 19 missed by over 1 eV, and the worst by 3.9 eV. Sorted afterwards, those with a face that is said to be made neutral by a partly filled plane, or with a warning of a field, did no better than predicting no change, and those with a gap of over 6 eV were about 1.2 eV off. The work and the dipole are unchecked. About a fifth of the library was added after this comparison: most of its magnets, ordered alloys and semimetals, every crystal of over 24 atoms, and those with Pr, Nd or a noble gas.", "properties": {"valence offset": {"bar": "missed, with a mean error in a change of 0.92 eV, against a bar of 0.35 and 1.76 for predicting no change", "least_change_taken_as_resolved": "0.95 eV"}, "conduction offset": {"bar": "missed, with a mean error in a change of 0.70 eV, against a bar of 0.35 and 1.42 for predicting no change", "least_change_taken_as_resolved": "0.95 eV"}}}, "known_limit": "Our DFT code often warns that a k-mesh, which is shifted off Γ, lacks the crystal's symmetry. For 107 bulk crystals with that warning, the HSE06 gaps were within 0.1 eV of VASP's. Its effect on the slabs is untested.", "warnings": ["Nothing tests how far the two crystals would react in time, or whether this interface could be grown. Other faces, endings or oxygen contents can give very different values."], "substrate": {"formula": "AlP", "space_group": "F-43m", "lattice_lengths_A": [5.464, 5.464, 5.464], "face": "(110)", "cells_in_the_ending": 1, "outer_planes_before_relaxing": "AlP, AlP at 1.9 Å", "on_the_relaxed_bare_face": "each element's outermost atom lies at a depth of 0.0 Å for P and 0.6 Å for Al", "hse06_gap_eV": 2.27, "r2scan_rvv10_gap_without_spin_orbit_coupling_eV": 1.86, "spin_orbit_coupling_included": false, "bare_ionisation_energy_eV": 6.28, "bare_electron_affinity_eV": 4.02}, "film": {"formula": "SrHBr", "space_group": "P4/nmm", "lattice_lengths_A": [4.213, 4.213, 7.243], "face": "(001)", "cells_in_the_ending": 1, "outer_planes_before_relaxing": "Br, Sr at 1.2 Å, H₂ at 2.5 Å", "on_the_relaxed_bare_face": "each element's outermost atom lies at a depth of 0.0 Å for Br, 1.3 Å for Sr and 2.6 Å for H", "note": "The lattice lengths are the unstrained crystal's, and the bare levels the strained film's.", "hse06_gap_eV": 4.78, "r2scan_rvv10_gap_without_spin_orbit_coupling_eV": 4.16, "spin_orbit_coupling_included": true, "bare_ionisation_energy_eV": 6.97, "bare_electron_affinity_eV": 2.19}, "fit": "6 cells of SrHBr(001) on 5 of AlP(110), with [120] along [1-11], in 105.5 Å² and 208 atoms; the film is strained by +2.5% and −3.3% in the plane and +0.9% along its normal", "values": {"valence_offset_eV": -0.73, "conduction_offset_eV": 1.78, "work_of_separation_J_per_m2": 0.17, "shortest_distance_across_A": 3.43, "interface_dipole_eV": -0.04, "alignment": "straddling (type I), with the lower conduction edge in AlP and the higher valence edge in AlP"}, "standard_errors": {}, "definitions": {"valence_offset_eV": "The film's valence edge less the substrate's.", "conduction_offset_eV": "The film's conduction edge less the substrate's.", "work_of_separation_J_per_m2": "The energy to part the interface into two relaxed slabs, with the film still strained.", "shortest_distance_across_A": "The shortest distance between an atom of the substrate and one of the film.", "interface_dipole_eV": "How far joining raises the film's levels against the substrate's, from where a common vacuum level puts them."}, "search": ["the learned potential PET-MAD, with D3's dispersion, relaxed 32 placings, and has a work of separation of 0.17 J/m² for this one", "AlP ends, before relaxing and in one cell of its face, in AlP, AlP at 1.9 Å", "SrHBr ends, before relaxing and in one cell of its face, in Br, Sr at 1.2 Å, H₂ at 2.5 Å"], "other_endings": [], "bonding": "shortest distance across 3.43 Å (Br–P, the film's atom first); contacts within 1.17 times their covalent radii and 0.7 Å of both atoms' shortest: none", "structure": {"cell_A": [[-7.727, 5.464, 0.0], [-3.863, -10.927, 0.0], [0.0, 0.0, 53.76]], "symbols": "Al P Al P Al P Al P Al P Al P Al P Al P Al P Al P Al P Al P Al P Al P Al P Al P Al P Al P Al P Al P Al P Al P Al P Al P Al P Al P Al P Al P Al P Al P Al P Al P Al P Al P Al P Al P Al P Al P Al P Al P Al P Al P Al P Al P Al P Al P Al P Al P Al P Al P Br Sr H H Sr Br Br Sr H H Sr Br Br Sr H H Sr Br Br Sr H H Sr Br Br Sr H H Sr Br Br Sr H H Sr Br Br Sr H H Sr Br Br Sr H H Sr Br Br Sr H H Sr Br Br Sr H H Sr Br Br Sr H H Sr Br Br Sr H H Sr Br Br Sr H H Sr Br Br Sr H H Sr Br Br Sr H H Sr Br Br Sr H H Sr Br Br Sr H H Sr Br Br Sr H H Sr Br", "substrate_atoms": 100, "positions_from_the_learned_potential_A": [[-5.8, -3.14, 7.17], [-7.73, -4.24, 6.56], [-7.73, -5.46, 8.58], [-5.8, -1.36, 8.68], [-5.79, -2.75, 10.61], [-7.73, -4.12, 10.57], [-7.73, -5.46, 12.52], [-5.8, -1.37, 12.52], [-5.8, -2.73, 14.45], [-7.73, -4.1, 14.45], [-7.73, -5.46, 16.38], [-5.8, -1.37, 16.38], [-5.8, -2.73, 18.32], [-7.73, -4.1, 18.32], [-7.72, -5.49, 20.22], [-5.8, -1.39, 20.27], [-5.8, -2.74, 22.25], [-7.73, -4.11, 22.16], [-7.73, -5.86, 23.7], [-5.8, -1.52, 24.27], [-5.8, 2.33, 7.17], [-7.73, 1.22, 6.56], [-7.73, 0.0, 8.58], [-5.8, 4.1, 8.68], [-5.79, 2.72, 10.61], [-7.73, 1.34, 10.57], [-7.73, 0.0, 12.52], [-9.66, -6.83, 12.52], [-5.8, 2.73, 14.45], [-7.73, 1.37, 14.45], [-7.73, 0.0, 16.38], [-9.66, -6.83, 16.38], [-5.8, 2.73, 18.32], [-7.73, 1.37, 18.32], [-7.73, -0.01, 20.21], [-5.8, 4.08, 20.27], [-5.8, 2.74, 22.26], [-7.73, 1.38, 22.15], [-7.71, -0.41, 23.62], [-5.79, 3.94, 24.31], [-1.94, -3.14, 7.17], [-3.87, -4.24, 6.56], [-3.86, -5.46, 8.58], [-1.93, -1.36, 8.68], [-1.93, -2.75, 10.61], [-3.86, -4.12, 10.57], [-3.86, -5.46, 12.52], [-1.93, -1.37, 12.52], [-1.93, -2.73, 14.45], [-3.86, -4.1, 14.45], [-3.86, -5.46, 16.38], [-1.93, -1.37, 16.38], [-1.93, -2.73, 18.32], [-3.86, -4.1, 18.32], [-3.86, -5.48, 20.21], [-1.93, -1.38, 20.26], [-1.94, -2.72, 22.23], [-3.86, -4.09, 22.14], [-3.84, -5.86, 23.64], [-1.95, -1.51, 24.26], [-5.8, -8.6, 7.17], [-3.87, 1.22, 6.56], [-3.86, 0.0, 8.58], [-5.8, -6.83, 8.68], [-5.79, -8.21, 10.61], [-3.86, 1.34, 10.57], [-3.86, 0.0, 12.52], [-5.8, -6.83, 12.52], [-5.8, -8.2, 14.45], [-3.86, 1.37, 14.45], [-3.86, 0.0, 16.38], [-5.8, -6.83, 16.38], [-5.8, -8.2, 18.32], [-3.86, 1.37, 18.32], [-3.86, -0.01, 20.22], [-5.79, -6.86, 20.28], [-5.78, -8.19, 22.28], [-3.86, 1.38, 22.17], [-3.88, -0.42, 23.62], [-5.77, -6.93, 24.31], [-9.66, -3.14, 7.17], [-3.87, -9.7, 6.56], [-3.86, -10.92, 8.58], [-9.66, -1.36, 8.68], [-9.66, -2.75, 10.61], [-3.86, -9.59, 10.57], [0.0, 0.0, 12.52], [-9.66, -1.37, 12.52], [-9.66, -2.73, 14.45], [-3.86, -9.56, 14.45], [0.0, 0.0, 16.38], [-9.66, -1.37, 16.38], [-9.66, -2.73, 18.32], [-3.86, -9.56, 18.32], [-7.73, 5.45, 20.22], [-9.66, -1.39, 20.25], [-9.65, -2.74, 22.22], [-3.86, -9.57, 22.18], [-7.73, 5.04, 23.67], [-9.63, -1.51, 24.23], [-5.48, 2.99, 47.2], [-8.38, -5.21, 45.91], [-7.42, -7.03, 44.56], [-10.32, -6.12, 44.57], [-5.49, 2.98, 43.2], [-8.38, -5.22, 42.01], [-5.48, 2.98, 39.81], [-8.38, -5.21, 38.63], [-7.42, -7.03, 37.26], [-10.31, -6.13, 37.26], [-5.48, 2.98, 35.88], [-8.38, -5.22, 34.7], [-5.48, 2.98, 32.5], [-8.36, -5.21, 31.3], [-7.42, -7.02, 29.92], [-10.27, -6.12, 29.97], [-5.48, 3.01, 28.52], [-8.36, -5.14, 27.33], [-7.42, -2.48, 47.2], [-6.45, 0.26, 45.91], [-5.49, -1.57, 44.56], [-8.39, -0.66, 44.57], [-7.43, -2.48, 43.2], [-6.45, 0.25, 42.01], [-7.42, -2.48, 39.81], [-6.45, 0.25, 38.63], [-5.49, -1.57, 37.26], [-8.38, -0.66, 37.26], [-7.42, -2.48, 35.88], [-6.45, 0.25, 34.7], [-7.42, -2.48, 32.5], [-6.44, 0.26, 31.28], [-5.49, -1.57, 29.93], [-8.36, -0.66, 29.98], [-7.4, -2.46, 28.56], [-6.51, 0.29, 27.39], [-1.62, -4.3, 47.2], [-0.66, -1.57, 45.91], [-7.42, 2.08, 44.56], [-2.59, -2.48, 44.57], [-1.63, -4.3, 43.2], [-0.65, -1.57, 42.01], [-1.62, -4.3, 39.81], [-0.66, -1.57, 38.63], [-7.42, 2.07, 37.26], [-2.59, -2.48, 37.26], [-1.62, -4.3, 35.88], [-0.65, -1.57, 34.7], [-1.62, -4.3, 32.5], [-0.64, -1.57, 31.29], [-7.4, 2.08, 29.98], [-2.6, -2.47, 29.99], [-1.63, -4.29, 28.69], [-0.62, -1.56, 27.54], [-3.55, -0.65, 47.2], [-6.45, -8.85, 45.91], [-1.62, 0.25, 44.56], [-4.53, 1.16, 44.57], [-3.56, -0.66, 43.2], [-6.45, -8.86, 42.01], [-3.55, -0.66, 39.81], [-6.45, -8.85, 38.63], [-1.62, 0.25, 37.26], [-4.52, 1.16, 37.26], [-3.55, -0.66, 35.88], [-6.45, -8.86, 34.7], [-3.55, -0.66, 32.5], [-6.48, -8.85, 31.28], [-1.64, 0.25, 29.99], [-4.53, 1.17, 29.94], [-3.56, -0.67, 28.6], [-6.46, -8.93, 27.41], [-3.55, -9.76, 47.2], [-2.59, -7.03, 45.91], [-9.35, -3.39, 44.56], [-4.53, -7.94, 44.57], [-3.56, -9.76, 43.2], [-2.59, -7.04, 42.01], [-3.55, -9.77, 39.81], [-2.59, -7.03, 38.63], [-9.35, -3.39, 37.26], [-4.52, -7.95, 37.26], [-3.55, -9.77, 35.88], [-2.59, -7.04, 34.7], [-3.55, -9.77, 32.5], [-2.59, -7.03, 31.27], [-9.32, -3.4, 29.98], [-4.56, -7.94, 29.99], [-3.56, -9.76, 28.69], [-2.62, -7.03, 27.6], [-5.48, -6.12, 47.2], [-4.52, -3.39, 45.91], [-3.55, -5.21, 44.56], [-6.46, -4.3, 44.57], [-5.49, -6.12, 43.2], [-4.52, -3.39, 42.01], [-5.48, -6.12, 39.81], [-4.52, -3.39, 38.63], [-3.55, -5.21, 37.26], [-6.45, -4.3, 37.26], [-5.48, -6.13, 35.88], [-4.52, -3.39, 34.7], [-5.48, -6.12, 32.5], [-4.54, -3.39, 31.3], [-3.58, -5.2, 29.99], [-6.45, -4.3, 29.94], [-5.5, -6.12, 28.56], [-4.45, -3.42, 27.36]], "relaxed_positions_A": [[-5.8, -3.14, 7.17], [-7.73, -4.24, 6.56], [-7.73, -5.46, 8.58], [-5.8, -1.36, 8.68], [-5.79, -2.75, 10.61], [-7.73, -4.12, 10.57], [-7.73, -5.46, 12.52], [-5.8, -1.37, 12.52], [-5.8, -2.73, 14.45], [-7.73, -4.1, 14.45], [-7.73, -5.46, 16.38], [-5.8, -1.37, 16.38], [-5.8, -2.73, 18.32], [-7.73, -4.1, 18.32], [-7.72, -5.48, 20.24], [-5.8, -1.39, 20.27], [-5.8, -2.73, 22.25], [-7.73, -4.11, 22.19], [-7.74, -5.82, 23.79], [-5.8, -1.52, 24.26], [-5.8, 2.33, 7.17], [-7.73, 1.22, 6.56], [-7.73, 0.0, 8.58], [-5.8, 4.1, 8.68], [-5.79, 2.72, 10.61], [-7.73, 1.34, 10.57], [-7.73, 0.0, 12.52], [-9.66, -6.83, 12.52], [-5.8, 2.73, 14.45], [-7.73, 1.37, 14.45], [-7.73, 0.0, 16.38], [-9.66, -6.83, 16.38], [-5.8, 2.73, 18.32], [-7.73, 1.37, 18.32], [-7.73, -0.01, 20.23], [-5.8, 4.08, 20.27], [-5.8, 2.75, 22.26], [-7.73, 1.39, 22.16], [-7.71, -0.37, 23.68], [-5.81, 3.93, 24.31], [-1.94, -3.14, 7.17], [-3.87, -4.24, 6.56], [-3.86, -5.46, 8.58], [-1.93, -1.36, 8.68], [-1.93, -2.75, 10.61], [-3.86, -4.12, 10.57], [-3.86, -5.46, 12.52], [-1.93, -1.37, 12.52], [-1.93, -2.73, 14.45], [-3.86, -4.1, 14.45], [-3.86, -5.46, 16.38], [-1.93, -1.37, 16.38], [-1.93, -2.73, 18.32], [-3.86, -4.1, 18.32], [-3.87, -5.48, 20.22], [-1.93, -1.38, 20.26], [-1.94, -2.72, 22.24], [-3.86, -4.09, 22.15], [-3.85, -5.82, 23.7], [-1.96, -1.52, 24.26], [-5.8, -8.6, 7.17], [-3.87, 1.22, 6.56], [-3.86, 0.0, 8.58], [-5.8, -6.83, 8.68], [-5.79, -8.21, 10.61], [-3.86, 1.34, 10.57], [-3.86, 0.0, 12.52], [-5.8, -6.83, 12.52], [-5.8, -8.2, 14.45], [-3.86, 1.37, 14.45], [-3.86, 0.0, 16.38], [-5.8, -6.83, 16.38], [-5.8, -8.2, 18.32], [-3.86, 1.37, 18.32], [-3.86, -0.0, 20.23], [-5.8, -6.86, 20.28], [-5.79, -8.17, 22.3], [-3.86, 1.39, 22.18], [-3.88, -0.39, 23.67], [-5.77, -6.93, 24.32], [-9.66, -3.14, 7.17], [-3.87, -9.7, 6.56], [-3.86, -10.92, 8.58], [-9.66, -1.36, 8.68], [-9.66, -2.75, 10.61], [-3.86, -9.59, 10.57], [0.0, 0.0, 12.52], [-9.66, -1.37, 12.52], [-9.66, -2.73, 14.45], [-3.86, -9.56, 14.45], [0.0, 0.0, 16.38], [-9.66, -1.37, 16.38], [-9.66, -2.73, 18.32], [-3.86, -9.56, 18.32], [-7.73, 5.46, 20.24], [-9.66, -1.39, 20.26], [-9.65, -2.72, 22.24], [-3.86, -9.56, 22.2], [-7.74, 5.05, 23.7], [-9.64, -1.49, 24.24], [-5.48, 2.99, 47.23], [-8.38, -5.2, 45.93], [-7.42, -7.03, 44.59], [-10.32, -6.12, 44.59], [-5.49, 2.99, 43.23], [-8.38, -5.21, 42.04], [-5.48, 2.99, 39.83], [-8.38, -5.21, 38.65], [-7.42, -7.03, 37.28], [-10.31, -6.12, 37.28], [-5.48, 2.99, 35.91], [-8.38, -5.21, 34.73], [-5.48, 2.99, 32.52], [-8.36, -5.21, 31.36], [-7.43, -7.02, 29.95], [-10.26, -6.11, 29.99], [-5.47, 3.0, 28.57], [-8.32, -5.14, 27.25], [-7.41, -2.47, 47.23], [-6.45, 0.26, 45.93], [-5.48, -1.56, 44.59], [-8.39, -0.66, 44.59], [-7.42, -2.47, 43.23], [-6.45, 0.25, 42.04], [-7.41, -2.48, 39.83], [-6.45, 0.26, 38.65], [-5.49, -1.57, 37.28], [-8.38, -0.66, 37.28], [-7.41, -2.48, 35.91], [-6.45, 0.25, 34.73], [-7.41, -2.48, 32.52], [-6.44, 0.26, 31.35], [-5.48, -1.57, 29.97], [-8.36, -0.66, 30.01], [-7.4, -2.47, 28.61], [-6.53, 0.3, 27.35], [-1.62, -4.29, 47.23], [-0.65, -1.56, 45.93], [-7.42, 2.08, 44.59], [-2.59, -2.48, 44.59], [-1.63, -4.3, 43.23], [-0.65, -1.57, 42.04], [-1.62, -4.3, 39.83], [-0.65, -1.57, 38.65], [-7.42, 2.08, 37.28], [-2.58, -2.48, 37.28], [-1.62, -4.3, 35.91], [-0.65, -1.57, 34.73], [-1.62, -4.3, 32.52], [-0.64, -1.57, 31.34], [-7.39, 2.08, 30.01], [-2.6, -2.47, 30.02], [-1.62, -4.29, 28.69], [-0.61, -1.54, 27.53], [-3.55, -0.65, 47.23], [-6.45, -8.85, 45.93], [-1.62, 0.26, 44.59], [-4.52, 1.17, 44.59], [-3.56, -0.65, 43.23], [-6.45, -8.85, 42.04], [-3.55, -0.65, 39.83], [-6.45, -8.85, 38.65], [-1.62, 0.26, 37.28], [-4.52, 1.16, 37.28], [-3.55, -0.66, 35.91], [-6.45, -8.85, 34.73], [-3.55, -0.65, 32.52], [-6.47, -8.85, 31.34], [-1.63, 0.26, 30.02], [-4.54, 1.16, 29.97], [-3.55, -0.68, 28.64], [-6.47, -8.93, 27.39], [-3.55, -9.76, 47.23], [-2.59, -7.02, 45.93], [-9.35, -3.38, 44.59], [-4.52, -7.94, 44.59], [-3.56, -9.76, 43.23], [-2.58, -7.03, 42.04], [-3.55, -9.76, 39.83], [-2.59, -7.03, 38.65], [-9.35, -3.39, 37.28], [-4.52, -7.94, 37.28], [-3.55, -9.76, 35.91], [-2.58, -7.03, 34.73], [-3.55, -9.76, 32.52], [-2.59, -7.03, 31.32], [-9.32, -3.41, 30.0], [-4.56, -7.95, 30.02], [-3.56, -9.76, 28.71], [-2.63, -7.03, 27.59], [-5.48, -6.11, 47.23], [-4.52, -3.38, 45.93], [-3.55, -5.2, 44.59], [-6.46, -4.3, 44.59], [-5.49, -6.12, 43.23], [-4.52, -3.39, 42.04], [-5.48, -6.12, 39.83], [-4.52, -3.39, 38.65], [-3.55, -5.21, 37.28], [-6.45, -4.3, 37.28], [-5.48, -6.12, 35.91], [-4.52, -3.39, 34.73], [-5.48, -6.12, 32.52], [-4.53, -3.39, 31.36], [-3.57, -5.19, 30.02], [-6.45, -4.3, 29.97], [-5.49, -6.13, 28.6], [-4.45, -3.43, 27.34]], "largest_force_eV_per_A": 0.049}, "run_times": ["structure search with the learned potential PET-MAD and D3 (208 atoms): 313 s on 16 vCPUs (AMD EPYC).", "r²SCAN+rVV10 potentials and edges of a bulk crystal in our DFT code, 2 runs (2 to 6 atoms): 4 to 12 s each on 16 vCPUs (AMD EPYC).", "HSE06 band edges of a bulk crystal in our DFT code, 2 runs (2 to 6 atoms): 4 to 7 s each on 16 vCPUs (AMD EPYC).", "r²SCAN+rVV10 relaxation of a slab in our DFT code, 3 runs (100 to 208 atoms): 62 to 508 s each on 16 vCPUs (AMD EPYC, Intel Xeon).", "r²SCAN+rVV10 single point of a slab in our DFT code, 3 runs (100 to 208 atoms): 62 to 283 s each on 16 vCPUs (Intel Xeon)."]}